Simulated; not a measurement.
{"formula": "Cu2Cr3HfSe8", "space_group": "R-3m", "property": "phonon spectrum", "method": {"name": "harmonic phonons by finite displacements in r²SCAN", "program": "The DFT code for the forces and phonopy 4.13 for the interpolation, with our own scripts for the force constants and sums", "known_error": "In our tests on crystals that r²SCAN makes magnetic metals, the highest optical frequency at Γ, without any longitudinal shift, was typically 4% from the measured one and at worst 19% (12 crystals), but it gave a stable ferromagnet (hcp Co) a large imaginary mode in two programs."}, "notes": ["The force constants are from frozen waves at 4 distinct wavevectors, on a superlattice that is at least 14 Å across.", "The electrons are smeared by 0.15 eV, which weakens any anomaly that comes from the Fermi surface.", "The sums over the modes are given whether or not the crystal survives to each temperature, and leave out anharmonicity, thermal expansion, the electrons' part and the spins' part.", "The k-points can move a metal's low modes far: in our tests a denser mesh raised one by half in one metal, and made a large imaginary one real in another.", "An instability that the Fermi surface causes between the calculated wavevectors could be missed, as could a weak one to a uniform strain.", "The Debye temperature is that of a Debye spectrum with the same mean frequency, and can lie far from the usual one, which rests on the sound waves.", "The dispersion's lines are in the reciprocal axes of the conventional cell, and run from Γ up to the wave that doubles the primitive cell. A point with * is interpolated, which is least sure for the lowest branches, and can make a real mode imaginary.", "Wavevectors q are in the reciprocal axes of the conventional cell.", "The values leave out spin–orbit coupling.", "The remaining notes are on the crystal's structure and ground state.", "Without a U, r²SCAN can turn an insulating sulfide or selenide with moments into a metal, as r²SCAN did GaV₄S₈ in our tests, though most such metals had no gap in HSE06 either.", "r²SCAN can give a metal moments that are too large, or that the real one lacks, and can choose the wrong order."], "caution": "The crystal's structure or ground state is in some doubt; see the notes after the results.", "structure": {"cell": {"a": 7.492, "c": 18.017}, "sites": [["Cu", "6c", 0, 0, 0.3733], ["Cr", "9d", 0.5, 0, 0.5], ["Hf", "3a", 0, 0, 0], ["Se", "6c", 0, 0, 0.2415], ["Se", "18h", 0.1622, 0.8378, 0.0889]], "relaxed_in": "r²SCAN", "starting_structure": "a guess, made by putting other elements into another crystal's structure, and relaxing or resizing it with learned potentials"}, "values": {"has_imaginary_modes": false, "highest_frequency_cm-1": 273, "optical_frequencies_at_gamma_cm-1": [67, 70, 70, 87, 87, 92, 106, 107, 107, 124, 124, 134, 143, 143, 144, 153, 153, 172, 172, 175, 175, 185, 194, 194, 194, 213, 213, 217, 218, 219, 219, 223, 236, 240, 240, 260, 265, 265, 273], "frequencies_at_zone_boundary_cm-1": {"q = (1/2, 0, 1/2)": [42, 42, 63, 70, 72, 74, 74, 80, 100, 110, 113, 120, 122, 131, 133, 135, 141, 146, 152, 154, 162, 170, 173, 174, 179, 191, 196, 198, 200, 206, 210, 220, 221, 230, 233, 240, 243, 245, 246, 255, 258, 268], "q = (0, 0, 3/2)": [47, 47, 54, 54, 70, 87, 93, 93, 106, 117, 117, 118, 120, 125, 125, 138, 142, 142, 160, 160, 162, 162, 172, 178, 178, 192, 192, 192, 210, 210, 215, 218, 222, 222, 230, 236, 237, 237, 257, 258, 258, 272], "q = (0, 1/2, 1)": [49, 51, 58, 64, 74, 86, 98, 99, 99, 105, 116, 116, 122, 125, 128, 131, 141, 144, 155, 156, 160, 166, 172, 179, 180, 188, 195, 195, 198, 201, 214, 221, 226, 230, 235, 244, 244, 246, 249, 251, 257, 258]}, "dispersion_cm-1": {"(ζ, 0, 0)": {"ζ = 0": [0, 0, 0, 67, 70, 70, 87, 87, 92, 106, 107, 107, 124, 124, 134, 143, 143, 144, 153, 153, 172, 172, 175, 175, 185, 194, 194, 194, 213, 213, 217, 218, 219, 219, 223, 236, 240, 240, 260, 265, 265, 273], "ζ = 3/4*": [41, 47, 62, 62, 72, 85, 86, 94, 96, 104, 106, 114, 128, 130, 137, 138, 145, 148, 152, 155, 157, 168, 173, 176, 178, 192, 194, 196, 203, 207, 210, 222, 226, 228, 229, 234, 237, 245, 253, 256, 261, 268], "ζ = 3/2": [49, 51, 58, 64, 74, 86, 98, 99, 99, 105, 116, 116, 122, 125, 128, 131, 141, 144, 155, 156, 160, 166, 172, 179, 180, 188, 195, 195, 198, 201, 214, 221, 226, 230, 235, 244, 244, 246, 249, 251, 257, 258]}, "(ζ, ζ, 0)": {"ζ = 0": [0, 0, 0, 67, 70, 70, 87, 87, 92, 106, 107, 107, 124, 124, 134, 143, 143, 144, 153, 153, 172, 172, 175, 175, 185, 194, 194, 194, 213, 213, 217, 218, 219, 219, 223, 236, 240, 240, 260, 265, 265, 273], "ζ = 1/3*": [46, 55, 60, 68, 75, 84, 87, 89, 91, 100, 117, 119, 127, 129, 134, 137, 138, 141, 151, 154, 162, 168, 172, 178, 178, 193, 193, 197, 198, 204, 208, 223, 227, 229, 237, 237, 243, 247, 248, 254, 255, 262], "ζ = 1/2": [49, 51, 58, 64, 74, 86, 98, 99, 99, 105, 116, 116, 122, 125, 128, 131, 141, 144, 155, 156, 160, 166, 172, 179, 180, 188, 195, 195, 198, 201, 214, 221, 226, 230, 235, 244, 244, 246, 249, 251, 257, 258]}, "(0, 0, ζ)": {"ζ = 0": [0, 0, 0, 67, 70, 70, 87, 87, 92, 106, 107, 107, 124, 124, 134, 143, 143, 144, 153, 153, 172, 172, 175, 175, 185, 194, 194, 194, 213, 213, 217, 218, 219, 219, 223, 236, 240, 240, 260, 265, 265, 273], "ζ = 3/4*": [28, 28, 56, 65, 65, 74, 90, 93, 93, 108, 108, 108, 125, 125, 136, 143, 143, 146, 157, 157, 167, 167, 174, 176, 176, 193, 193, 194, 211, 211, 214, 220, 221, 221, 226, 236, 238, 238, 259, 262, 262, 272], "ζ = 3/2": [47, 47, 54, 54, 70, 87, 93, 93, 106, 117, 117, 118, 120, 125, 125, 138, 142, 142, 160, 160, 162, 162, 172, 178, 178, 192, 192, 192, 210, 210, 215, 218, 222, 222, 230, 236, 237, 237, 257, 258, 258, 272]}}, "density_of_states": {"bin_width_cm-1": 20, "percent_of_modes": [0, 1, 5, 7, 8, 7, 10, 11, 11, 9, 6, 13, 10, 3]}, "mean_frequency_cm-1": 162, "mean_frequency_by_element_cm-1": {"Cu": 138, "Cr": 208, "Hf": 98, "Se": 159}, "debye_temperature_of_the_mean_frequency_K": 311, "widest_gap_cm-1": 0, "zero_point_energy_meV_per_atom": 30.1, "vibrational_free_energy_meV_per_atom": {"50 K": 30, "100 K": 26, "200 K": 6, "298 K": -25, "600 K": -161, "1000 K": -402}, "vibrational_entropy_J_per_K_mol_atoms": {"50 K": 3.7, "100 K": 11.8, "200 K": 25.2, "298 K": 34.4, "600 K": 51.3, "1000 K": 63.9}, "isochoric_heat_capacity_J_per_K_mol_atoms": {"50 K": 7.3, "100 K": 16.1, "200 K": 22.0, "298 K": 23.5, "600 K": 24.6, "1000 K": 24.8}, "isochoric_specific_heat_at_298_K_J_per_g_K": 0.301, "mean_on_site_force_constant_N_per_m": {"Cu": 80, "Cr": 144, "Hf": 143, "Se": 133}, "rms_displacement_along_one_axis_at_298_K_Å": {"Cu": 0.104, "Cr": 0.086, "Hf": 0.104, "Se": 0.088}, "rms_displacement_along_one_axis_at_0_K_Å": {"Cu": 0.048, "Cr": 0.044, "Hf": 0.037, "Se": 0.041}, "rms_displacement_by_axis_at_298_K_Å": {"Cu": {"c": 0.1, "perpendicular to c": 0.106}, "Cr": {"c": 0.088, "perpendicular to c": 0.085}, "Hf": {"c": 0.107, "perpendicular to c": 0.102}, "Se": {"c": 0.089, "perpendicular to c": 0.088}}}, "ground_state": {"method": "r²SCAN", "program": "dft", "energy_above_hull_meV_per_atom": 6, "magnetic_order": "ferromagnetic", "kind_of_order_is_decided_in_this_method": false}, "notes_on_the_results": {"notes": ["The zone's boundary is listed only where a wave doubles the cell. The softest mode there has 45% of its kinetic energy on Hf and 42% on Se, and moves the atoms mostly perpendicular to c. Hf moves furthest.", "The spectrum has no gap wider than 6 cm⁻¹.", "The forces are those of its calculated ferromagnetic order at 0 K.", "The remaining notes are on the crystal's structure and ground state.", "The magnetic order is undecided, since the lowest states are too close to rank with confidence."]}, "run_times": {"this_property": ["r²SCAN single point (14 atoms, 128 k-points, spin-polarised): 55 s on 4 vCPUs (AMD EPYC).", "r²SCAN single point, 47 runs (spin-polarised): from 63 s (14 atoms, 128 k-points) to 2.9 min (28 atoms, 64 k-points) on 16 vCPUs (AMD EPYC), summing to 87 min.", "phonopy, phonon spectrum and thermal properties from given force constants (14 atoms): 2 s on 4 vCPUs (Intel Xeon).", "phonopy, phonon density of states from given force constants (14 atoms): 2 s on 4 vCPUs (Intel Xeon).", "phonopy, phonon dispersion from given force constants (14 atoms): 2 s on 4 vCPUs (Intel Xeon).", "Together these used 23 vCPU-hours."]}}